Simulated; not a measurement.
{"material": "Fm-3m LaSb(100) on Pmc2₁ ScAlN₂(010) [wurtzite (10-10)]", "family": "metals on semiconductors and insulators", "design": {"substrate": "ScAlN2", "film": "LaSb", "fit": 1}, "method": "One abrupt interface between two stoichiometric slabs in vacuum, at 0 K, with the film strained to the substrate. Indices are on the axes of each space group's standard setting. Each crystal was relaxed beforehand in r²SCAN+rVV10 in VASP. The learned potential PET-MAD ranked its faces and endings, and with D3 chose the arrangement, and but for magnetic metals and some other magnets set the film's thinning and inner displacements and each slab's far face, which DFT holds as they are. r²SCAN+rVV10 in our DFT code (PAW, 480 eV, dipole correction) relaxed up to 6 Å on each side of the interface, and the same atoms of each slab alone, for up to three pairs of endings. The values are those of the pair with the highest work of separation less the cost of its two cuts, which is the potential's less what the bare slabs gain in DFT. Band edges are those of the unstrained bulk crystals in HSE06, plus any spin–orbit shift from r²SCAN in VASP, lined up by the atoms' potentials in each slab's middle, and followed to the interface along any field there.", "check_against_measurements": {"summary": "The barriers were compared with published measurements on 249 pairs, whatever face was measured and with a pair's two barriers related by its measured gap, and were 0.45 eV off for electrons and 0.53 for holes (root mean square), with the largest misses on wide gaps. Their differences between two substrates under one metal beat predicting none, though for electrons only narrowly without the gaps of over 5 eV, but those between two metals on one substrate didn't: they were 0.44 eV off against 0.38, though 70% of those measured at 0.2 eV or more had the right sign. The works were compared with those of 62 pairs, mostly from liquid drops on ceramics or glass and then raised by 28% (the median by which the solid metals' calculated surface energies exceed their liquids' measured surface tensions), and were 0.76 J/m² too high on average, most of all on nitrides, SiC and diamond, and their differences were worse than predicting none (1.04 against 0.54 J/m²). The dipole is unchecked. Where two metals' barriers were calculated to differ by 0.65 eV or more, the measured difference was typically a third of that, so a ranking of metals is the calculation's, and may not hold in real contacts. The 25 electron barriers that were calculated at 0.6 eV or less, with 1.5 eV or more for holes, were 0.5 eV too low on average. About a fifth of the library was added after this comparison: most of its magnets, ordered alloys and semimetals, every crystal of over 24 atoms, and those with Pr, Nd or a noble gas. Eleven electron barriers with those metals, seven of them Cr's, were then 0.77 eV off, or 0.43 without Cr on BN, which was 2.2 eV too low. Three more were stopped unfinished.", "properties": {"electron barrier": {"bar": "missed, with an error in a change of substrate of 0.63 eV, against a bar of 0.40 and 1.31 for predicting no change", "least_change_taken_as_resolved": "0.65 eV"}, "hole barrier": {"bar": "missed, with an error in a change of substrate of 0.80 eV, against a bar of 0.40 and 1.71 for predicting no change", "least_change_taken_as_resolved": "0.8 eV"}}, "failed": {"a barrier's change between two metals on one substrate": "an error of 0.44 eV, against a bar of 0.40 and 0.38 for predicting no change", "work of separation": "an error in a change of 1.04 J/m², against a bar of 0.45 and 0.54 for predicting no change"}}, "warnings": ["ScAlN₂ is a small ordered cell, which stands for a crystal whose mixed atoms are usually disordered. Its gap and band edges may differ from a random one's by a few tenths of an eV.", "Nothing tests whether the two crystals would react, or whether this interface could be grown. Other faces, endings or oxygen contents can give very different values."], "caution": "Some of these results are doubtful; see the notes after them.", "substrate": {"formula": "ScAlN2", "space_group": "Pmc2_1", "lattice_lengths_A": [3.322, 5.916, 4.934], "face": "(010)", "cells_in_the_ending": 1, "outer_planes_before_relaxing": "ScN, AlN at 1.0 Å, AlN at 2.8 Å", "hse06_gap_eV": 4.21, "r2scan_rvv10_gap_without_spin_orbit_coupling_eV": 3.37, "spin_orbit_coupling_included": false, "bare_ionisation_energy_eV": 4.51, "bare_electron_affinity_eV": 0.3}, "film": {"formula": "LaSb", "space_group": "Fm-3m", "lattice_lengths_A": [6.539, 6.539, 6.539], "face": "(100)", "cells_in_the_ending": 1, "outer_planes_before_relaxing": "LaSb, LaSb at 3.3 Å", "note": "The lattice lengths are the unstrained crystal's, and the bare levels the strained film's.", "bare_work_function_eV": 3.95}, "fit": "3 cells of LaSb(100) on 4 of ScAlN₂(010), with [001] along [100], in 65.6 Å² and 152 atoms; the film is strained by +1.6% and +0.6% in the plane and +0.0% along its normal", "values": {"electron_barrier_eV": 2.11, "hole_barrier_eV": 2.1, "work_of_separation_J_per_m2": 1.04, "shortest_distance_across_A": 2.3, "interface_dipole_eV": 1.54}, "standard_errors": {"electron_barrier_eV": 0.06, "hole_barrier_eV": 0.06, "interface_dipole_eV": 0.06}, "definitions": {"electron_barrier_eV": "The substrate's conduction edge less the Fermi level.", "hole_barrier_eV": "The Fermi level less the substrate's valence edge.", "work_of_separation_J_per_m2": "The energy to part the interface into two relaxed slabs, with the film still strained.", "shortest_distance_across_A": "The shortest distance between an atom of the substrate and one of the film.", "interface_dipole_eV": "How far joining raises the film's levels against the substrate's, from where a common vacuum level puts them.", "standard_errors": "Rough allowances for tied endings, a field in a slab, charge in r²SCAN's bands or a semimetal's gap on the k-mesh. They aren't statistical, and leave out the method's own error."}, "search": ["the learned potential PET-MAD, with D3's dispersion, relaxed 32 placings, and has a work of separation of 1.17 J/m² for this one", "ScAlN₂ ends, before relaxing and in one cell of its face, in ScN, AlN at 1.0 Å, AlN at 2.8 Å", "LaSb ends, before relaxing and in one cell of its face, in LaSb, LaSb at 3.3 Å", "ScAlN₂'s indices are on its ordered cell's axes, and its (010) is the (10-10) face of its parent wurtzite"], "other_endings": [], "bonding": "shortest distance across 2.30 Å (Sb–N, the film's atom first); contacts within 1.17 times their covalent radii and 0.7 Å of both atoms' shortest: Sb–N 1.5 per nm² at 2.30 Å, La–N 1.5 per nm² at 2.50 Å, Sb–Sc 3.1 per nm² at 2.95–2.98 Å, La–Sc 3.1 per nm² at 3.27–3.36 Å", "structure": {"cell_A": [[-6.643, 0.0, 0.0], [-3.322, -9.868, 0.0], [0.0, 0.0, 48.0]], "symbols": "Sc N Al N N Al N Sc Sc N Al N N Al N Sc Sc N Al N N Al N Sc Sc N Al N N Al N Sc Sc N Al N N Al N Sc Sc N Al N N Al N Sc Sc N Al N N Al N Sc Sc N Al N N Al N Sc Sc N Al N N Al N Sc Sc N Al N N Al N Sc Sc N Al N N Al N Sc Sc N Al N N Al N Sc Sc N Al N N Al N Sc Sc N Al N N Al N Sc Sc N Al N N Al N Sc Sc N Al N N Al N Sc La Sb La Sb La Sb La Sb La Sb La Sb La Sb La Sb La Sb La Sb La Sb La Sb", "substrate_atoms": 128, "positions_from_the_learned_potential_A": [[-6.65, -4.96, 6.96], [-6.65, -2.07, 6.98], [-4.99, -2.5, 7.82], [-4.99, -4.42, 7.97], [-4.99, -1.96, 9.63], [-4.99, -0.09, 9.75], [-6.65, -4.63, 10.66], [-6.65, -2.46, 10.71], [-6.64, -4.93, 12.78], [-6.64, -2.16, 12.82], [-4.98, -2.56, 13.75], [-4.98, -4.44, 13.87], [-4.98, -1.97, 15.52], [-4.98, -0.09, 15.64], [-6.64, -4.63, 16.57], [-6.64, -2.46, 16.62], [-6.64, -4.93, 18.69], [-6.64, -2.16, 18.74], [-4.98, -2.56, 19.67], [-4.98, -4.44, 19.79], [-4.98, -1.97, 21.44], [-4.98, -0.09, 21.56], [-6.64, -4.63, 22.48], [-6.64, -2.46, 22.53], [-6.64, -4.94, 24.58], [-6.64, -2.15, 24.62], [-5.01, -2.57, 25.53], [-5.0, -4.44, 25.7], [-5.05, -1.96, 27.3], [-5.02, -0.06, 27.45], [-6.64, -4.49, 28.54], [-6.64, -2.33, 28.45], [-3.33, -4.96, 6.96], [-3.33, -2.07, 6.98], [-1.67, -2.5, 7.82], [-1.67, -4.42, 7.97], [-1.67, -1.96, 9.63], [-1.67, -0.09, 9.75], [-3.33, -4.63, 10.66], [-3.33, -2.46, 10.71], [-3.32, -4.93, 12.78], [-3.32, -2.16, 12.82], [-1.66, -2.56, 13.75], [-1.66, -4.44, 13.87], [-1.66, -1.97, 15.52], [-1.66, -0.09, 15.64], [-3.32, -4.63, 16.57], [-3.32, -2.46, 16.62], [-3.32, -4.93, 18.69], [-3.32, -2.16, 18.74], [-1.66, -2.56, 19.67], [-1.66, -4.44, 19.79], [-1.66, -1.97, 21.44], [-1.66, -0.09, 21.56], [-3.32, -4.63, 22.48], [-3.32, -2.46, 22.53], [-3.32, -4.92, 24.61], [-3.32, -2.18, 24.67], [-1.63, -2.57, 25.53], [-1.64, -4.44, 25.7], [-1.59, -1.96, 27.3], [-1.62, -0.07, 27.45], [-3.32, -4.59, 28.24], [-3.32, -2.38, 28.23], [-3.33, -0.03, 6.96], [-6.65, -7.01, 6.98], [-4.99, -7.44, 7.82], [-4.99, -9.36, 7.97], [-4.99, -6.9, 9.63], [-4.99, -5.02, 9.75], [-6.65, -9.56, 10.66], [-6.65, -7.4, 10.71], [-6.64, -9.86, 12.78], [-6.64, -7.09, 12.82], [-4.98, -7.49, 13.75], [-4.98, -9.37, 13.87], [-4.98, -6.9, 15.52], [-4.98, -5.03, 15.64], [-6.64, -9.56, 16.57], [-6.64, -7.4, 16.62], [-6.64, -9.86, 18.69], [-6.64, -7.09, 18.74], [-4.98, -7.49, 19.67], [-4.98, -9.37, 19.79], [-4.98, -6.9, 21.44], [-4.98, -5.03, 21.56], [-6.64, -9.56, 22.48], [-6.64, -7.4, 22.53], [-3.32, -0.01, 24.59], [-6.64, -7.08, 24.64], [-5.0, -7.47, 25.56], [-4.99, -9.35, 25.67], [-5.08, -6.89, 27.37], [-5.08, -5.0, 27.49], [-6.64, -9.78, 28.34], [-6.64, -7.7, 28.44], [-6.65, -0.03, 6.96], [-3.33, -7.01, 6.98], [-8.31, -7.44, 7.82], [-8.31, -9.36, 7.97], [-8.31, -6.9, 9.63], [-8.31, -5.02, 9.75], [-3.33, -9.56, 10.66], [-3.33, -7.4, 10.71], [-3.32, -9.86, 12.78], [-3.32, -7.09, 12.82], [-8.3, -7.49, 13.75], [-8.3, -9.37, 13.87], [-8.3, -6.9, 15.52], [-8.3, -5.03, 15.64], [-3.32, -9.56, 16.57], [-3.32, -7.4, 16.62], [-3.32, -9.86, 18.69], [-3.32, -7.09, 18.74], [-8.3, -7.49, 19.67], [-8.3, -9.37, 19.79], [-8.3, -6.9, 21.44], [-8.3, -5.03, 21.56], [-3.32, -9.56, 22.48], [-3.32, -7.4, 22.53], [-3.32, -9.85, 24.59], [-3.32, -7.07, 24.68], [-8.28, -7.47, 25.56], [-8.3, -9.35, 25.67], [-8.2, -6.89, 27.37], [-8.21, -5.0, 27.48], [-3.32, -9.39, 28.35], [-3.32, -7.31, 28.28], [-6.65, -8.04, 40.88], [-3.33, -8.04, 41.04], [-3.33, -8.04, 37.77], [-6.66, -8.04, 37.73], [-6.65, -7.98, 34.55], [-3.33, -8.01, 34.52], [-3.33, -8.24, 31.42], [-6.65, -7.91, 31.36], [-6.65, -1.46, 40.88], [-3.33, -1.46, 41.04], [-3.33, -1.46, 37.77], [-6.66, -1.46, 37.73], [-6.65, -1.52, 34.52], [-3.33, -1.47, 34.49], [-3.33, -1.2, 31.36], [-6.65, -1.54, 31.31], [-3.33, -4.75, 40.88], [-6.65, -4.75, 41.04], [-6.65, -4.75, 37.77], [-3.34, -4.75, 37.73], [-3.33, -4.74, 34.57], [-6.65, -4.75, 34.45], [-6.64, -4.75, 30.96], [-3.32, -4.78, 30.46]], "relaxed_positions_A": [[-6.65, -4.96, 6.96], [-6.65, -2.07, 6.98], [-4.99, -2.5, 7.82], [-4.99, -4.42, 7.97], [-4.99, -1.96, 9.63], [-4.99, -0.09, 9.75], [-6.65, -4.63, 10.66], [-6.65, -2.46, 10.71], [-6.64, -4.93, 12.78], [-6.64, -2.16, 12.82], [-4.98, -2.56, 13.75], [-4.98, -4.44, 13.87], [-4.98, -1.97, 15.52], [-4.98, -0.09, 15.64], [-6.64, -4.63, 16.57], [-6.64, -2.46, 16.62], [-6.64, -4.93, 18.69], [-6.64, -2.16, 18.74], [-4.98, -2.56, 19.67], [-4.98, -4.44, 19.79], [-4.98, -1.97, 21.44], [-4.98, -0.09, 21.56], [-6.64, -4.63, 22.48], [-6.64, -2.46, 22.53], [-6.64, -4.95, 24.58], [-6.64, -2.14, 24.62], [-5.01, -2.56, 25.55], [-5.01, -4.44, 25.69], [-5.04, -1.97, 27.32], [-5.02, -0.07, 27.48], [-6.64, -4.51, 28.51], [-6.64, -2.36, 28.47], [-3.33, -4.96, 6.96], [-3.33, -2.07, 6.98], [-1.67, -2.5, 7.82], [-1.67, -4.42, 7.97], [-1.67, -1.96, 9.63], [-1.67, -0.09, 9.75], [-3.33, -4.63, 10.66], [-3.33, -2.46, 10.71], [-3.32, -4.93, 12.78], [-3.32, -2.16, 12.82], [-1.66, -2.56, 13.75], [-1.66, -4.44, 13.87], [-1.66, -1.97, 15.52], [-1.66, -0.09, 15.64], [-3.32, -4.63, 16.57], [-3.32, -2.46, 16.62], [-3.32, -4.93, 18.69], [-3.32, -2.16, 18.74], [-1.66, -2.56, 19.67], [-1.66, -4.44, 19.79], [-1.66, -1.97, 21.44], [-1.66, -0.09, 21.56], [-3.32, -4.63, 22.48], [-3.32, -2.46, 22.53], [-3.32, -4.92, 24.62], [-3.32, -2.18, 24.66], [-1.63, -2.56, 25.55], [-1.63, -4.44, 25.69], [-1.6, -1.97, 27.32], [-1.62, -0.07, 27.48], [-3.32, -4.62, 28.22], [-3.32, -2.47, 28.26], [-3.33, -0.03, 6.96], [-6.65, -7.01, 6.98], [-4.99, -7.44, 7.82], [-4.99, -9.36, 7.97], [-4.99, -6.9, 9.63], [-4.99, -5.02, 9.75], [-6.65, -9.56, 10.66], [-6.65, -7.4, 10.71], [-6.64, -9.86, 12.78], [-6.64, -7.09, 12.82], [-4.98, -7.49, 13.75], [-4.98, -9.37, 13.87], [-4.98, -6.9, 15.52], [-4.98, -5.03, 15.64], [-6.64, -9.56, 16.57], [-6.64, -7.4, 16.62], [-6.64, -9.86, 18.69], [-6.64, -7.09, 18.74], [-4.98, -7.49, 19.67], [-4.98, -9.37, 19.79], [-4.98, -6.9, 21.44], [-4.98, -5.03, 21.56], [-6.64, -9.56, 22.48], [-6.64, -7.4, 22.53], [-3.32, -0.01, 24.61], [-6.64, -7.09, 24.63], [-5.0, -7.49, 25.57], [-4.98, -9.37, 25.68], [-5.07, -6.9, 27.35], [-5.07, -5.01, 27.48], [-6.64, -9.71, 28.33], [-6.64, -7.66, 28.46], [-6.65, -0.03, 6.96], [-3.33, -7.01, 6.98], [-8.31, -7.44, 7.82], [-8.31, -9.36, 7.97], [-8.31, -6.9, 9.63], [-8.31, -5.02, 9.75], [-3.33, -9.56, 10.66], [-3.33, -7.4, 10.71], [-3.32, -9.86, 12.78], [-3.32, -7.09, 12.82], [-8.3, -7.49, 13.75], [-8.3, -9.37, 13.87], [-8.3, -6.9, 15.52], [-8.3, -5.03, 15.64], [-3.32, -9.56, 16.57], [-3.32, -7.4, 16.62], [-3.32, -9.86, 18.69], [-3.32, -7.09, 18.74], [-8.3, -7.49, 19.67], [-8.3, -9.37, 19.79], [-8.3, -6.9, 21.44], [-8.3, -5.03, 21.56], [-3.32, -9.56, 22.48], [-3.32, -7.4, 22.53], [-3.32, -9.85, 24.6], [-3.32, -7.08, 24.67], [-8.29, -7.49, 25.57], [-8.3, -9.37, 25.68], [-8.21, -6.9, 27.35], [-8.21, -5.01, 27.48], [-3.32, -9.36, 28.34], [-3.32, -7.28, 28.3], [-6.65, -8.04, 40.93], [-3.32, -8.04, 41.1], [-3.32, -8.05, 37.83], [-6.65, -8.05, 37.79], [-6.65, -8.01, 34.58], [-3.32, -8.03, 34.57], [-3.33, -8.23, 31.43], [-6.65, -7.95, 31.39], [-6.65, -1.47, 40.93], [-3.32, -1.47, 41.1], [-3.32, -1.47, 37.83], [-6.65, -1.47, 37.79], [-6.65, -1.52, 34.56], [-3.33, -1.49, 34.56], [-3.32, -1.28, 31.41], [-6.65, -1.56, 31.34], [-3.33, -4.75, 40.93], [-6.65, -4.76, 41.1], [-6.65, -4.76, 37.83], [-3.33, -4.76, 37.79], [-3.33, -4.76, 34.59], [-6.65, -4.76, 34.5], [-6.65, -4.78, 31.0], [-3.32, -4.77, 30.51]], "largest_force_eV_per_A": 0.03}, "notes_on_the_results": {"known_limit": "Under ScAlN₂(010), the ordered cell's planes have unlike shares of its two mixed elements, where a random alloy's are alike. So the bare levels and the values there belong to that ordering and ending, and needn't be the alloy's. Against measurements of liquid metals on crystals with a gap, this method's works of separation did worse than predicting no change. They are those of ideal, clean faces, and can be many times the measured ones, above all on diamond, SiC and nitrides.", "warnings": ["LaSb has few states at its Fermi level, which its faces, strain or doping can therefore move, and it's calculated without spin–orbit coupling. On this k-mesh its slab shows a gap of 0.12 eV, within which that level is unsure, and the standard errors allow half of it."]}, "run_times": ["structure search with the learned potential PET-MAD and D3 (152 atoms): 268 s on 16 vCPUs (AMD EPYC).", "r²SCAN+rVV10 potentials and edges of a bulk crystal in our DFT code (8 atoms): 4 s on 16 vCPUs (AMD EPYC).", "HSE06 band edges of a bulk crystal in our DFT code (8 atoms): 5 s on 16 vCPUs (AMD EPYC).", "r²SCAN+rVV10 relaxation of a slab in our DFT code, 3 runs (24 to 152 atoms): 42 to 1,129 s each on 16 vCPUs (Intel Xeon).", "r²SCAN+rVV10 single point of a slab in our DFT code, 2 runs (128 to 152 atoms): 147 to 605 s each on 60 vCPUs (AMD EPYC).", "r²SCAN+rVV10 single point of a slab in our DFT code (24 atoms): 63 s on 16 vCPUs (AMD EPYC)."]}